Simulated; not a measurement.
{"material": "amorphous Al₄₂Y₃₆Si₁₄Ta₈ oxide", "family": "silicate, aluminate and oxynitride glasses", "design": {"Al": 42, "Mg": 0, "Sr": 0, "La": 0, "Y": 36, "Sc": 0, "Ta": 8, "Ti": 0, "nitrogen": 0}, "nominal_atomic_percent": {"Al": 15.85, "Y": 13.59, "Si": 5.28, "Ta": 3.02, "O": 62.26}, "method": "One small cell of this glass, which a learned potential quenched from the melt. r²SCAN in the DFT code relaxed the atoms without spin, in a cell whose volume the potential had set, and HSE06 was run on the result. A gap lies between a cell's highest filled and lowest empty levels at Γ, so tail and defect states count. The formation energy is from the elements' crystals and O₂ and N₂ molecules, with no correction. The quench is many orders of magnitude faster than any real melt's, and the glass has no hydrogen or pores, so a deposited film may be denser or lighter. This composition may crystallise or unmix when it is really melted.", "check_against_measurements": "None of these values has been checked against measurements.", "atoms_in_the_cell": {"Al": 12, "O": 50, "Si": 4, "Ta": 3, "Y": 11}, "shows_crystalline_order": false, "formation_energy_ev_per_atom": -3.335, "r2scan_gap_ev": 4.321, "hse06_gap_ev": 5.511, "relaxation": {"converged": true, "steps": 5, "energy_change_ev": -0.089, "largest_force_left_ev_per_angstrom": 0.063}, "structure_from_the_learned_potential": {"cubic_cell_side_angstrom": 10.127, "positions_angstrom": {"Al": [[1.839, 9.703, 9.072], [7.689, 7.797, 2.6], [6.828, 8.094, 7.809], [0.114, 1.826, 0.011], [1.269, 4.858, 9.492], [0.508, 2.25, 2.599], [6.524, 2.103, 5.192], [1.1, 1.923, 7.088], [10.053, 7.226, 4.748], [8.562, 9.402, 9.978], [2.964, 7.797, 4.247], [4.703, 4.166, 2.899]], "O": [[6.721, 7.286, 6.245], [8.021, 4.942, 0.809], [8.696, 8.694, 1.469], [7.128, 8.669, 3.979], [1.593, 6.598, 4.667], [5.069, 3.678, 1.246], [0.324, 3.764, 3.466], [2.712, 3.776, 9.051], [3.326, 9.849, 9.921], [5.56, 7.587, 8.897], [7.135, 2.44, 3.592], [2.271, 7.659, 2.367], [3.61, 5.049, 6.247], [1.888, 8.46, 7.804], [2.619, 2.583, 6.46], [9.923, 6.214, 9.618], [0.126, 3.36, 6.708], [7.329, 2.868, 9.752], [1.521, 1.992, 1.167], [9.006, 6.656, 3.288], [5.489, 3.167, 6.154], [10.045, 3.582, 9.663], [1.636, 5.952, 8.113], [4.805, 0.874, 1.798], [3.642, 3.023, 3.712], [5.483, 0.663, 4.973], [4.221, 7.568, 5.684], [1.669, 5.463, 1.032], [0.47, 8.803, 9.828], [8.407, 8.25, 8.58], [9.014, 0.842, 9.314], [4.459, 8.721, 3.551], [7.851, 2.21, 6.474], [2.391, 9.386, 4.854], [1.2, 1.091, 3.702], [1.375, 1.278, 8.747], [9.688, 7.096, 6.465], [6.406, 7.236, 1.58], [8.138, 4.597, 5.457], [4.796, 2.051, 8.536], [8.236, 4.483, 8.047], [3.507, 5.504, 2.99], [0.486, 0.574, 6.207], [9.17, 2.007, 1.632], [6.796, 10.045, 0.055], [6.087, 4.949, 3.64], [6.317, 9.602, 7.007], [3.917, 6.676, 0.532], [5.099, 5.023, 8.221], [10.032, 8.906, 4.283]], "Si": [[2.908, 6.284, 1.71], [8.668, 3.665, 6.659], [0.89, 10.043, 4.814], [8.447, 4.052, 9.636]], "Ta": [[0.24, 7.392, 8.164], [4.002, 3.499, 7.524], [5.744, 8.818, 5.174]], "Y": [[6.88, 1.755, 1.513], [5.926, 5.346, 5.749], [0.234, 7.303, 1.424], [8.287, 4.397, 3.215], [6.877, 1.227, 8.288], [2.084, 4.326, 4.779], [3.657, 0.829, 3.677], [4.998, 8.836, 0.838], [3.632, 6.858, 7.754], [5.869, 5.6, 0.163], [3.53, 1.994, 0.272]]}}, "structure_relaxed_by_dft": {"cubic_cell_side_angstrom": 10.127, "positions_angstrom": {"Al": [[1.834, 9.705, 9.059], [7.693, 7.786, 2.611], [6.841, 8.102, 7.804], [0.099, 1.825, 0.023], [1.272, 4.856, 9.481], [0.487, 2.258, 2.609], [6.51, 2.106, 5.205], [1.101, 1.923, 7.088], [10.058, 7.233, 4.741], [8.562, 9.385, 9.99], [2.974, 7.802, 4.223], [4.727, 4.165, 2.905]], "O": [[6.701, 7.308, 6.239], [8.021, 4.945, 0.802], [8.704, 8.686, 1.485], [7.13, 8.693, 3.975], [1.599, 6.602, 4.651], [5.107, 3.671, 1.26], [0.316, 3.769, 3.483], [2.705, 3.766, 9.035], [3.306, 9.856, 9.927], [5.573, 7.595, 8.896], [7.109, 2.472, 3.607], [2.284, 7.647, 2.34], [3.617, 5.044, 6.241], [1.89, 8.466, 7.789], [2.615, 2.592, 6.449], [9.932, 6.21, 9.612], [0.112, 3.354, 6.717], [7.332, 2.852, 9.76], [1.507, 1.999, 1.178], [9.011, 6.648, 3.292], [5.47, 3.164, 6.167], [10.043, 3.578, 9.659], [1.645, 5.981, 8.127], [4.782, 0.867, 1.791], [3.665, 3.026, 3.722], [5.482, 0.655, 4.966], [4.236, 7.545, 5.645], [1.679, 5.454, 1.022], [0.468, 8.799, 9.815], [8.421, 8.242, 8.583], [9.012, 0.825, 9.326], [4.474, 8.734, 3.541], [7.845, 2.205, 6.488], [2.396, 9.389, 4.844], [1.201, 1.102, 3.709], [1.369, 1.284, 8.754], [9.712, 7.068, 6.46], [6.407, 7.231, 1.594], [8.127, 4.587, 5.461], [4.801, 2.071, 8.565], [8.221, 4.467, 8.057], [3.52, 5.495, 2.978], [0.492, 0.568, 6.207], [9.149, 2.029, 1.643], [6.792, 10.029, 0.069], [6.09, 4.99, 3.648], [6.315, 9.612, 7.017], [3.923, 6.663, 0.511], [5.073, 5.029, 8.224], [10.037, 8.909, 4.269]], "Si": [[2.918, 6.27, 1.697], [8.657, 3.658, 6.666], [0.897, 10.046, 4.808], [8.444, 4.036, 9.644]], "Ta": [[0.246, 7.409, 8.16], [4.004, 3.497, 7.532], [5.748, 8.822, 5.173]], "Y": [[6.848, 1.758, 1.536], [5.902, 5.349, 5.744], [0.242, 7.293, 1.402], [8.291, 4.389, 3.222], [6.884, 1.216, 8.308], [2.105, 4.327, 4.766], [3.65, 0.825, 3.684], [4.99, 8.835, 0.842], [3.648, 6.864, 7.729], [5.877, 5.609, 0.155], [3.511, 1.989, 0.267]]}}, "run_times": ["a learned potential's quench at 7 K/ps in LAMMPS, 4 melts to a run, 4 runs (400 atoms): 3,002 to 3,302 s each on 4 vCPUs (AMD EPYC).", "a learned potential's quench of 6 small cells in LAMMPS (79 atoms): 188 s on 4 vCPUs (AMD EPYC).", "r²SCAN relaxation, 6 runs (79 to 82 atoms): 19 to 46 s each on 16 vCPUs (AMD EPYC, Intel Xeon).", "r²SCAN single point, 6 runs (79 to 82 atoms): 7 to 13 s each on 16 vCPUs (Intel Xeon).", "HSE06 single point, 6 runs (79 to 82 atoms): 15 to 31 s each on 16 vCPUs (AMD EPYC, Intel Xeon)."]}